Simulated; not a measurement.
{"material": "Pm-3m Ni₃Si(111) on P4/nmm LaCuOSe(101)", "family": "metals on semiconductors and insulators", "design": {"substrate": "LaCuOSe", "film": "Ni3Si", "fit": 1}, "method": "One abrupt interface between two stoichiometric slabs in vacuum, at 0 K, with the film strained to the substrate. Indices are on the axes of each space group's standard setting. Each crystal was relaxed beforehand in r²SCAN+rVV10 in VASP. The learned potential PET-MAD ranked its faces and endings, and with D3 chose the arrangement, and but for magnetic metals and some other magnets set the film's thinning and inner displacements and each slab's far face, which DFT holds as they are. r²SCAN+rVV10 in our DFT code (PAW, 480 eV, dipole correction) relaxed up to 6 Å on each side of the interface, and the same atoms of each slab alone, for up to three pairs of endings. The values are those of the pair with the highest work of separation less the cost of its two cuts, which is the potential's less what the bare slabs gain in DFT. Band edges are those of the unstrained bulk crystals in HSE06, plus any spin–orbit shift from r²SCAN in VASP, lined up by the atoms' potentials in each slab's middle, and followed to the interface along any field there.", "check_against_measurements": {"summary": "The barriers were compared with published measurements on 249 pairs, whatever face was measured and with a pair's two barriers related by its measured gap, and were 0.45 eV off for electrons and 0.53 for holes (root mean square), with the largest misses on wide gaps. Their differences between two substrates under one metal beat predicting none, though for electrons only narrowly without the gaps of over 5 eV, but those between two metals on one substrate didn't: they were 0.44 eV off against 0.38, though 70% of those measured at 0.2 eV or more had the right sign. The works were compared with those of 62 pairs, mostly from liquid drops on ceramics or glass and then raised by 28% (the median by which the solid metals' calculated surface energies exceed their liquids' measured surface tensions), and were 0.76 J/m² too high on average, most of all on nitrides, SiC and diamond, and their differences were worse than predicting none (1.04 against 0.54 J/m²). The dipole is unchecked. Where two metals' barriers were calculated to differ by 0.65 eV or more, the measured difference was typically a third of that, so a ranking of metals is the calculation's, and may not hold in real contacts. The 25 electron barriers that were calculated at 0.6 eV or less, with 1.5 eV or more for holes, were 0.5 eV too low on average. About a fifth of the library was added after this comparison: most of its magnets, ordered alloys and semimetals, every crystal of over 24 atoms, and those with Pr, Nd or a noble gas. Eleven electron barriers with those metals, seven of them Cr's, were then 0.77 eV off, or 0.43 without Cr on BN, which was 2.2 eV too low. Three more were stopped unfinished.", "properties": {"electron barrier": {"bar": "missed, with an error in a change of substrate of 0.63 eV, against a bar of 0.40 and 1.31 for predicting no change", "least_change_taken_as_resolved": "0.65 eV"}, "hole barrier": {"bar": "missed, with an error in a change of substrate of 0.80 eV, against a bar of 0.40 and 1.71 for predicting no change", "least_change_taken_as_resolved": "0.8 eV"}}, "failed": {"a barrier's change between two metals on one substrate": "an error of 0.44 eV, against a bar of 0.40 and 0.38 for predicting no change", "work of separation": "an error in a change of 1.04 J/m², against a bar of 0.45 and 0.54 for predicting no change"}}, "known_limit": "Against measurements of liquid metals on crystals with a gap, this method's works of separation did worse than predicting no change. They are those of ideal, clean faces, and can be many times the measured ones, above all on diamond, SiC and nitrides.", "warnings": ["Nothing tests how far the two crystals would react in time, or whether this interface could be grown. Other faces, endings or oxygen contents can give very different values."], "substrate": {"formula": "LaCuOSe", "space_group": "P4/nmm", "lattice_lengths_A": [4.043, 4.043, 8.748], "face": "(101)", "cells_in_the_ending": 1, "outer_planes_before_relaxing": "Se, CuO at 0.6 Å, La at 1.1 Å, La at 1.9 Å", "on_the_relaxed_bare_face": "each element's outermost atom lies at a depth of 0.0 Å for Se, 0.6 Å for O, 1.0 Å for La and 1.0 Å for Cu", "hse06_gap_eV": 2.62, "r2scan_rvv10_gap_without_spin_orbit_coupling_eV": 1.82, "spin_orbit_coupling_included": true, "bare_ionisation_energy_eV": 5.06, "bare_electron_affinity_eV": 2.43}, "film": {"formula": "Ni3Si", "space_group": "Pm-3m", "lattice_lengths_A": [3.458, 3.458, 3.458], "face": "(111)", "cells_in_the_ending": 1, "outer_planes_before_relaxing": "Ni₃Si, Ni₃Si at 2.0 Å", "on_the_relaxed_bare_face": "each element's outermost atom lies at a depth of 0.0 Å for Si and 0.0 Å for Ni", "note": "The lattice lengths are the unstrained crystal's, and the bare levels the strained film's.", "bare_work_function_eV": 5.27}, "fit": "4 cells of Ni₃Si(111) on 2 of LaCuOSe(101), with [1-21] along [010], in 77.9 Å² and 176 atoms; the film is strained by −1.5% and −4.5% in the plane and +2.0% along its normal", "values": {"electron_barrier_eV": 1.43, "hole_barrier_eV": 1.19, "work_of_separation_J_per_m2": 1.46, "shortest_distance_across_A": 1.94, "interface_dipole_eV": 1.41}, "standard_errors": {}, "definitions": {"electron_barrier_eV": "The substrate's conduction edge less the Fermi level.", "hole_barrier_eV": "The Fermi level less the substrate's valence edge.", "work_of_separation_J_per_m2": "The energy to part the interface into two relaxed slabs, with the film still strained.", "shortest_distance_across_A": "The shortest distance between an atom of the substrate and one of the film.", "interface_dipole_eV": "How far joining raises the film's levels against the substrate's, from where a common vacuum level puts them."}, "search": ["the learned potential PET-MAD, with D3's dispersion, relaxed 32 placings of 2 pairs of endings, and has a work of separation of 1.55 J/m² for this one", "LaCuOSe ends, before relaxing and in one cell of its face, in Se, CuO at 0.6 Å, La at 1.1 Å, La at 1.9 Å", "Ni₃Si ends, before relaxing and in one cell of its face, in Ni₃Si, Ni₃Si at 2.0 Å"], "other_endings": ["in the same DFT with LaCuOSe ending in La, CuO at 0.5 Å, Se at 1.1 Å, Se at 1.7 Å, which ranks 0.28 J/m² behind: electron barrier 1.97 eV, hole barrier 0.65 eV, dipole +2.63 eV and work of separation 1.19 J/m², with a bare ionisation energy of 3.29 eV for LaCuOSe and Si–O nearest across (its joined cell's furthest atom, of Ni, moved 0.90 Å)"], "bonding": "shortest distance across 1.94 Å (Ni–O, the film's atom first); contacts within 1.17 times their covalent radii and 0.7 Å of both atoms' shortest: Ni–O 2.6 per nm² at 1.94–1.95 Å, Ni–Se 5.1 per nm² at 2.32–2.43 Å, Ni–Cu 7.7 per nm² at 2.41–2.78 Å, Si–Cu 2.6 per nm² at 2.44–2.53 Å, Ni–La 5.1 per nm² at 2.88–3.57 Å, Si–La 1.3 per nm² at 3.02 Å", "structure": {"cell_A": [[8.085, 0.0, 0.0], [0.0, 9.637, 0.0], [0.0, 0.0, 43.2]], "symbols": "Se Cu O La La Cu O Se Se Cu O La La Cu O Se Se Cu O La La Cu O Se Se Cu O La La Cu O Se Se Cu O La La Cu O Se Se Cu O La La Cu O Se Se Cu O La La Cu O Se Se Cu O La La Cu O Se Se Cu O La La Cu O Se Se Cu O La La Cu O Se Ni Ni Ni Si Ni Ni Ni Si Ni Ni Ni Si Ni Ni Ni Si Ni Ni Ni Si Ni Ni Ni Si Ni Ni Ni Si Ni Ni Ni Si Ni Ni Ni Si Ni Ni Ni Si Ni Ni Ni Si Ni Ni Ni Si Ni Ni Ni Si Ni Ni Ni Si Ni Ni Ni Si Ni Ni Ni Si Ni Ni Ni Si Ni Ni Ni Si Ni Ni Ni Si Ni Ni Ni Si Ni Ni Ni Si Ni Ni Ni Si Ni Ni Ni Si Ni Ni Ni Si", "substrate_atoms": 80, "positions_from_the_learned_potential_A": [[0.0, 3.3, 6.93], [2.02, 2.53, 7.87], [8.08, 6.85, 7.54], [2.01, 5.77, 7.97], [8.08, 8.78, 8.84], [0.01, 2.94, 9.41], [2.02, 7.72, 9.31], [2.03, 1.47, 10.04], [0.0, 5.09, 10.57], [2.02, 3.71, 11.16], [8.09, 8.5, 11.16], [2.02, 7.4, 11.71], [0.0, 0.85, 12.49], [0.0, 4.55, 13.01], [2.02, 9.37, 13.01], [2.02, 3.22, 13.63], [0.0, 6.73, 14.23], [2.02, 5.4, 14.85], [0.0, 0.58, 14.85], [2.02, 9.09, 15.36], [0.0, 2.55, 16.16], [0.0, 6.25, 16.68], [2.02, 1.43, 16.68], [2.02, 4.91, 17.3], [0.0, 8.43, 17.9], [2.02, 7.09, 18.52], [0.0, 2.27, 18.52], [2.02, 1.15, 19.03], [8.08, 4.16, 19.89], [8.08, 7.88, 20.28], [2.03, 3.07, 20.43], [2.03, 6.51, 20.91], [8.08, 0.54, 21.59], [2.01, 8.83, 21.62], [8.08, 3.89, 22.28], [2.03, 2.85, 22.86], [0.0, 5.96, 23.41], [0.06, 0.22, 24.06], [2.01, 4.92, 23.95], [1.98, 8.28, 24.05], [4.05, 3.3, 6.93], [6.07, 2.53, 7.87], [4.04, 6.85, 7.54], [6.06, 5.77, 7.97], [4.04, 8.78, 8.84], [4.05, 2.94, 9.41], [6.06, 7.72, 9.31], [6.07, 1.47, 10.04], [4.04, 5.09, 10.57], [6.06, 3.71, 11.16], [4.04, 8.5, 11.16], [6.06, 7.4, 11.71], [4.04, 0.85, 12.49], [4.04, 4.55, 13.01], [6.06, 9.37, 13.01], [6.06, 3.22, 13.63], [4.04, 6.73, 14.23], [6.06, 5.4, 14.85], [4.04, 0.58, 14.85], [6.06, 9.09, 15.36], [4.04, 2.55, 16.16], [4.04, 6.25, 16.68], [6.06, 1.43, 16.68], [6.06, 4.91, 17.3], [4.04, 8.43, 17.9], [6.06, 7.09, 18.52], [4.04, 2.27, 18.52], [6.06, 1.15, 19.03], [4.04, 4.17, 19.9], [4.04, 7.92, 20.28], [6.06, 3.07, 20.43], [6.06, 6.52, 20.92], [4.04, 0.53, 21.61], [6.06, 8.82, 21.63], [4.05, 3.92, 22.3], [6.06, 2.85, 22.87], [4.04, 5.98, 23.49], [4.02, 0.07, 24.11], [6.08, 4.92, 23.96], [6.16, 8.36, 24.1], [7.29, 2.51, 36.26], [5.28, 3.7, 36.26], [7.29, 4.9, 36.26], [5.27, 6.11, 36.27], [4.62, 7.31, 34.24], [6.64, 6.11, 34.24], [4.62, 4.9, 34.24], [6.64, 3.7, 34.28], [5.99, 4.9, 32.23], [3.96, 6.11, 32.23], [5.99, 2.5, 32.23], [3.97, 3.7, 32.23], [7.33, 2.48, 30.18], [5.32, 3.7, 30.23], [7.34, 4.89, 30.19], [5.32, 6.1, 30.25], [4.71, 7.3, 28.26], [6.7, 6.09, 28.16], [4.74, 4.87, 28.19], [6.71, 3.7, 28.12], [6.01, 4.92, 25.89], [3.98, 6.09, 26.31], [6.01, 2.53, 26.14], [4.01, 3.68, 26.22], [7.29, 7.32, 36.26], [5.28, 8.52, 36.26], [7.29, 0.08, 36.26], [5.27, 1.29, 36.27], [4.62, 2.49, 34.24], [6.64, 1.29, 34.24], [4.62, 0.08, 34.24], [6.64, 8.52, 34.28], [5.99, 0.08, 32.23], [3.96, 1.29, 32.23], [5.99, 7.31, 32.23], [3.97, 8.52, 32.23], [7.33, 7.31, 30.2], [5.32, 8.53, 30.23], [7.34, 0.07, 30.16], [5.33, 1.29, 30.23], [4.69, 2.48, 28.23], [6.72, 1.28, 28.11], [4.72, 0.08, 28.2], [6.71, 8.53, 28.12], [6.02, 0.14, 25.96], [4.0, 1.33, 26.18], [5.98, 7.32, 26.16], [4.0, 8.54, 26.35], [3.25, 4.92, 36.26], [1.23, 6.11, 36.26], [3.24, 7.31, 36.26], [1.23, 8.52, 36.27], [0.58, 0.08, 34.24], [2.6, 8.52, 34.24], [0.58, 7.31, 34.24], [2.6, 6.11, 34.28], [1.95, 7.31, 32.23], [8.01, 8.52, 32.23], [1.94, 4.9, 32.23], [8.01, 6.11, 32.23], [3.3, 4.91, 30.18], [1.27, 6.11, 30.22], [3.29, 7.32, 30.21], [1.28, 8.53, 30.23], [0.67, 0.12, 28.12], [2.66, 8.54, 28.19], [0.65, 7.35, 28.24], [2.65, 6.11, 28.18], [1.97, 7.29, 26.16], [8.03, 8.48, 26.17], [1.98, 4.85, 25.88], [8.06, 6.08, 26.4], [3.25, 0.1, 36.26], [1.23, 1.29, 36.26], [3.24, 2.49, 36.26], [1.23, 3.7, 36.27], [0.58, 4.9, 34.24], [2.6, 3.7, 34.24], [0.58, 2.49, 34.24], [2.6, 1.29, 34.28], [1.95, 2.49, 32.23], [8.01, 3.7, 32.23], [1.94, 0.09, 32.23], [8.01, 1.29, 32.23], [3.3, 0.1, 30.2], [1.28, 1.28, 30.2], [3.28, 2.51, 30.19], [1.28, 3.69, 30.23], [0.68, 4.9, 28.2], [2.68, 3.74, 28.11], [0.65, 2.52, 28.21], [2.66, 1.29, 28.13], [1.97, 2.46, 26.15], [8.03, 3.69, 26.17], [1.97, 0.09, 25.92], [8.05, 1.37, 26.15]], "relaxed_positions_A": [[0.0, 3.3, 6.93], [2.02, 2.53, 7.87], [8.08, 6.85, 7.54], [2.01, 5.77, 7.97], [8.08, 8.78, 8.84], [0.01, 2.94, 9.41], [2.02, 7.72, 9.31], [2.03, 1.47, 10.04], [0.0, 5.09, 10.57], [2.02, 3.71, 11.16], [8.09, 8.5, 11.16], [2.02, 7.4, 11.71], [0.0, 0.85, 12.49], [0.0, 4.55, 13.01], [2.02, 9.37, 13.01], [2.02, 3.22, 13.63], [0.0, 6.73, 14.23], [2.02, 5.4, 14.85], [0.0, 0.58, 14.85], [2.02, 9.09, 15.36], [0.0, 2.55, 16.16], [0.0, 6.25, 16.68], [2.02, 1.43, 16.68], [2.02, 4.91, 17.3], [0.0, 8.43, 17.9], [2.02, 7.09, 18.52], [0.0, 2.27, 18.52], [2.02, 1.15, 19.03], [8.08, 4.16, 19.9], [8.08, 7.88, 20.28], [2.02, 3.07, 20.44], [2.01, 6.47, 20.89], [8.08, 0.51, 21.59], [2.0, 8.77, 21.62], [8.07, 3.86, 22.3], [2.02, 2.82, 22.88], [-0.01, 5.93, 23.42], [0.04, 0.12, 24.11], [2.0, 4.89, 23.97], [1.97, 8.22, 24.02], [4.05, 3.3, 6.93], [6.07, 2.53, 7.87], [4.04, 6.85, 7.54], [6.06, 5.77, 7.97], [4.04, 8.78, 8.84], [4.05, 2.94, 9.41], [6.06, 7.72, 9.31], [6.07, 1.47, 10.04], [4.04, 5.09, 10.57], [6.06, 3.71, 11.16], [4.04, 8.5, 11.16], [6.06, 7.4, 11.71], [4.04, 0.85, 12.49], [4.04, 4.55, 13.01], [6.06, 9.37, 13.01], [6.06, 3.22, 13.63], [4.04, 6.73, 14.23], [6.06, 5.4, 14.85], [4.04, 0.58, 14.85], [6.06, 9.09, 15.36], [4.04, 2.55, 16.16], [4.04, 6.25, 16.68], [6.06, 1.43, 16.68], [6.06, 4.91, 17.3], [4.04, 8.43, 17.9], [6.06, 7.09, 18.52], [4.04, 2.27, 18.52], [6.06, 1.15, 19.03], [4.04, 4.16, 19.91], [4.04, 7.91, 20.29], [6.06, 3.07, 20.44], [6.05, 6.49, 20.91], [4.04, 0.49, 21.57], [6.07, 8.78, 21.64], [4.04, 3.87, 22.32], [6.05, 2.82, 22.89], [4.02, 5.96, 23.48], [3.94, 0.07, 24.14], [6.06, 4.9, 23.98], [6.09, 8.37, 24.1], [7.3, 2.54, 36.34], [5.29, 3.73, 36.33], [7.3, 4.93, 36.33], [5.29, 6.14, 36.34], [4.63, 7.34, 34.31], [6.65, 6.14, 34.31], [4.63, 4.93, 34.31], [6.65, 3.73, 34.36], [6.0, 4.93, 32.3], [3.98, 6.14, 32.3], [6.0, 2.53, 32.3], [3.98, 3.73, 32.3], [7.34, 2.51, 30.23], [5.33, 3.73, 30.29], [7.36, 4.92, 30.23], [5.33, 6.13, 30.32], [4.72, 7.33, 28.32], [6.71, 6.11, 28.2], [4.76, 4.9, 28.23], [6.72, 3.72, 28.21], [6.01, 4.98, 25.92], [3.98, 6.14, 26.36], [6.03, 2.57, 26.21], [4.02, 3.73, 26.3], [7.3, 7.36, 36.34], [5.29, 8.55, 36.33], [7.3, 0.11, 36.33], [5.29, 1.32, 36.34], [4.63, 2.52, 34.31], [6.65, 1.32, 34.31], [4.63, 0.11, 34.31], [6.65, 8.55, 34.36], [6.0, 0.11, 32.3], [3.98, 1.32, 32.3], [6.0, 7.34, 32.3], [3.98, 8.55, 32.3], [7.34, 7.33, 30.25], [5.33, 8.56, 30.29], [7.36, 0.1, 30.21], [5.34, 1.32, 30.31], [4.7, 2.5, 28.28], [6.74, 1.3, 28.15], [4.74, 0.12, 28.22], [6.72, 8.56, 28.21], [6.05, 0.19, 25.95], [4.01, 1.38, 26.16], [5.99, 7.37, 26.19], [4.0, 8.58, 26.4], [3.26, 4.95, 36.34], [1.25, 6.14, 36.33], [3.26, 7.34, 36.33], [1.24, 8.55, 36.34], [0.59, 0.11, 34.31], [2.61, 8.55, 34.31], [0.59, 7.34, 34.31], [2.61, 6.14, 34.36], [1.96, 7.34, 32.3], [8.02, 8.55, 32.3], [1.96, 4.94, 32.3], [8.02, 6.14, 32.3], [3.32, 4.95, 30.23], [1.29, 6.14, 30.28], [3.3, 7.36, 30.27], [1.29, 8.56, 30.31], [0.7, 0.15, 28.16], [2.67, 8.57, 28.22], [0.66, 7.38, 28.29], [2.66, 6.15, 28.25], [1.96, 7.34, 26.2], [8.03, 8.53, 26.25], [1.97, 4.88, 25.92], [8.08, 6.13, 26.44], [3.26, 0.13, 36.34], [1.25, 1.32, 36.33], [3.26, 2.52, 36.33], [1.24, 3.73, 36.34], [0.59, 4.93, 34.31], [2.61, 3.73, 34.31], [0.59, 2.52, 34.31], [2.61, 1.32, 34.36], [1.96, 2.52, 32.3], [8.02, 3.73, 32.3], [1.96, 0.12, 32.3], [8.02, 1.32, 32.3], [3.32, 0.13, 30.23], [1.29, 1.31, 30.26], [3.29, 2.53, 30.24], [1.3, 3.72, 30.32], [0.7, 4.94, 28.24], [2.69, 3.77, 28.17], [0.68, 2.55, 28.26], [2.68, 1.31, 28.16], [1.99, 2.5, 26.19], [8.04, 3.74, 26.23], [1.97, 0.13, 25.9], [8.07, 1.4, 26.18]], "largest_force_eV_per_A": 0.066}, "run_times": ["structure search with the learned potential PET-MAD and D3 (176 atoms): 335 s on 16 vCPUs (AMD EPYC).", "r²SCAN+rVV10 potentials and edges of a bulk crystal in our DFT code (8 atoms): 5 s on 16 vCPUs (AMD EPYC).", "HSE06 band edges of a bulk crystal in our DFT code (8 atoms): 14 s on 16 vCPUs (Intel Xeon).", "r²SCAN+rVV10 relaxation of a slab in our DFT code, 5 runs (80 to 176 atoms): 91 to 792 s each on 16 vCPUs (AMD EPYC).", "r²SCAN+rVV10 single point of a slab in our DFT code, 5 runs (80 to 176 atoms): 85 to 996 s each on 16 vCPUs (AMD EPYC)."]}